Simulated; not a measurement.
{"series": "Au in place of Mo at the dislocations of Mo", "what_changes": "the dislocation", "about": "These values are gathered from the members' own records, and the series may have further members that aren't given here. A pair of members is compared in the methods that have both. The methods disagree on it if two put it in opposite orders, each by more than any stated margin, and it's otherwise too close to tell if one is within that margin. Signs are counted likewise. A percentage is null where the mean size is within the margin. Agreement between methods doesn't show that they're right.", "quantities": [{"quantity": "the binding energy at the best place found, in eV (positive for attraction)", "methods_and_checks": ["Plane-wave PAW DFT, on periodic arrays of dislocations 1 to 4 nm apart. PBEsol relaxed the structures, or RPBE those of Fe, Co and Ni, and the other methods are single points. This kind of calculation narrowly missed its check against measurements. r²SCAN gave 9 of 13 bindings within a factor of 1.5 (median error 18%), while H in Al, N in Fe, O in Ta and Ag in Al were 36 to 70% too weak. Differences between like cases had 13 of 16 signs right, but a median error of 53%, where 50% was allowed. That covers only the hosts Al, Fe, Ni, Cu, Ag, Ta and W."], "members": [{"member": "1/2⟨111⟩ edge dislocation", "PBEsol": 1.05, "r²SCAN": 1.09, "RPBE": 1.08}, {"member": "1/2⟨111⟩ screw dislocation", "PBEsol": 1.05, "r²SCAN": 1.07, "RPBE": 1.02}, {"member": "1/2⟨111⟩ 71° mixed dislocation", "PBEsol": 1.01, "r²SCAN": 1.05, "RPBE": 1.02}, {"member": "⟨100⟩ edge dislocation", "PBEsol": 1.59, "r²SCAN": 1.6, "RPBE": 1.54}], "agreement": {"margin": 0.03, "all methods": {"on_each_member's_sign": {"agree": 4, "disagree": 0}, "on_each_pair's_order": {"agree": 4, "disagree": 0, "too_close_to_tell": 2}}, "r²SCAN against PBEsol": {"on_each_member's_sign": {"agree": 4, "disagree": 0}, "on_each_pair's_order": {"agree": 4, "disagree": 0, "too_close_to_tell": 2}, "mean_difference": 0.0275, "mean_absolute_difference_as_percent_of_the_mean_size": 2.3, "mean_absolute_difference_in_changes_between_members_as_percent_of_their_mean_size": 6.3}, "RPBE against PBEsol": {"on_each_member's_sign": {"agree": 4, "disagree": 0}, "on_each_pair's_order": {"agree": 4, "disagree": 0, "too_close_to_tell": 2}, "mean_difference": -0.01, "mean_absolute_difference_as_percent_of_the_mean_size": 2.6, "mean_absolute_difference_in_changes_between_members_as_percent_of_their_mean_size": 16.1}}}]}